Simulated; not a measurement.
{"material": "Pm-3m BaSnO₃(100) on C2/m Al₂O₃(100)", "family": "junctions of semiconductors and insulators", "design": {"substrate": "Al2O3 C2/m", "film": "BaSnO3", "fit": 1}, "method": "One abrupt interface between two stoichiometric slabs in vacuum, at 0 K, with the film strained to the substrate. Indices are on the axes of each space group's standard setting. Each crystal was relaxed beforehand in r²SCAN+rVV10 in VASP. The learned potential PET-MAD ranked its faces and endings, and with D3 chose the arrangement, and but for magnetic metals and some other magnets set the film's thinning and inner displacements and each slab's far face, which DFT holds as they are. r²SCAN+rVV10 in our DFT code (PAW, 480 eV, dipole correction) relaxed up to 6 Å on each side of the interface, and the same atoms of each slab alone, for up to three pairs of endings. The values are those of the pair with the highest work of separation less the cost of its two cuts, which is the potential's less what the bare slabs gain in DFT. Band edges are those of the unstrained bulk crystals in HSE06, plus any spin–orbit shift from r²SCAN in VASP, lined up by the atoms' potentials in each slab's middle, and followed to the interface along any field there.", "check_against_measurements": {"summary": "The valence offsets were compared with published measurements on 103 pairs, whatever face was measured, and the conduction offsets on 40, many of them derived from measured gaps. They were 0.91 and 0.93 eV off (root mean square). Half of the valence offsets were within 0.38 eV, but 19 missed by over 1 eV, and the worst by 3.9 eV. Sorted afterwards, those with a face that is said to be made neutral by a partly filled plane, or with a warning of a field, did no better than predicting no change, and those with a gap of over 6 eV were about 1.2 eV off. The work and the dipole are unchecked. About a fifth of the library was added after this comparison: most of its magnets, ordered alloys and semimetals, every crystal of over 24 atoms, and those with Pr, Nd or a noble gas.", "properties": {"valence offset": {"bar": "missed, with a mean error in a change of 0.92 eV, against a bar of 0.35 and 1.76 for predicting no change", "least_change_taken_as_resolved": "0.95 eV"}, "conduction offset": {"bar": "missed, with a mean error in a change of 0.70 eV, against a bar of 0.35 and 1.42 for predicting no change", "least_change_taken_as_resolved": "0.95 eV"}}}, "known_limit": "Our DFT code often warns that a k-mesh, which is shifted off Γ, lacks the crystal's symmetry. For 107 bulk crystals with that warning, the HSE06 gaps were within 0.1 eV of VASP's. Its effect on the slabs is untested.", "warnings": ["Nothing tests how far the two crystals would react in time, or whether this interface could be grown. Other faces, endings or oxygen contents can give very different values."], "substrate": {"formula": "Al2O3", "space_group": "C2/m", "lattice_lengths_A": [11.754, 2.903, 5.61], "face": "(100)", "cells_in_the_ending": 1, "outer_planes_before_relaxing": "AlO₂, Al at 0.9 Å, O₂ at 2.0 Å", "on_the_relaxed_bare_face": "each element's outermost atom lies at a depth of 0.0 Å for O and 0.3 Å for Al", "hse06_gap_eV": 6.64, "r2scan_rvv10_gap_without_spin_orbit_coupling_eV": 5.57, "spin_orbit_coupling_included": false, "bare_ionisation_energy_eV": 7.94, "bare_electron_affinity_eV": 1.3}, "film": {"formula": "BaSnO3", "space_group": "Pm-3m", "lattice_lengths_A": [4.123, 4.123, 4.123], "face": "(100)", "cells_in_the_ending": 1, "outer_planes_before_relaxing": "SnO₂, BaO at 2.1 Å", "on_the_relaxed_bare_face": "each element's outermost atom lies at a depth of 0.0 Å for O, 0.0 Å for Sn and 2.0 Å for Ba", "note": "The lattice lengths are the unstrained crystal's, and the bare levels the strained film's.", "hse06_gap_eV": 2.58, "r2scan_rvv10_gap_without_spin_orbit_coupling_eV": 1.63, "spin_orbit_coupling_included": true, "bare_ionisation_energy_eV": 6.82, "bare_electron_affinity_eV": 4.24}, "fit": "2 cells of BaSnO₃(100) on 2 of Al₂O₃(100), with [01-1] along [001], in 32.6 Å² and 130 atoms; the film is strained by −0.4% and −3.8% in the plane and +1.6% along its normal", "values": {"valence_offset_eV": 0.36, "conduction_offset_eV": -3.69, "work_of_separation_J_per_m2": 2.07, "shortest_distance_across_A": 1.93, "interface_dipole_eV": -0.75, "alignment": "straddling (type I), with the lower conduction edge in BaSnO₃ and the higher valence edge in BaSnO₃"}, "standard_errors": {}, "definitions": {"valence_offset_eV": "The film's valence edge less the substrate's.", "conduction_offset_eV": "The film's conduction edge less the substrate's.", "work_of_separation_J_per_m2": "The energy to part the interface into two relaxed slabs, with the film still strained.", "shortest_distance_across_A": "The shortest distance between an atom of the substrate and one of the film.", "interface_dipole_eV": "How far joining raises the film's levels against the substrate's, from where a common vacuum level puts them."}, "search": ["the learned potential PET-MAD, with D3's dispersion, relaxed 32 placings of 2 pairs of endings, and has a work of separation of 2.08 J/m² for this one", "Al₂O₃ ends, before relaxing and in one cell of its face, in AlO₂, Al at 0.9 Å, O₂ at 2.0 Å", "BaSnO₃ ends, before relaxing and in one cell of its face, in SnO₂, BaO at 2.1 Å"], "other_endings": ["in the same DFT with BaSnO₃ ending in BaO, SnO₂ at 2.1 Å, which ranks 1.33 J/m² behind: valence offset +0.69 eV, conduction offset −3.36 eV, dipole −2.48 eV and work of separation 0.74 J/m², with a bare ionisation energy of 4.77 eV for BaSnO₃ and O–Al nearest across (its joined cell's furthest atom, of Al, moved 0.35 Å)"], "bonding": "shortest distance across 1.93 Å (O–Al, the film's atom first); contacts within 1.17 times their covalent radii and 0.7 Å of both atoms' shortest: O–Al 6.1 per nm² at 1.93 Å, Sn–O 6.1 per nm² at 2.12–2.13 Å", "structure": {"cell_A": [[0.0, 5.61, 0.0], [-5.806, 0.0, 0.0], [0.0, 0.0, 56.0]], "symbols": "O O Al Al O O Al Al O O O O Al Al O O Al Al O O O O Al Al O O Al Al O O O O Al Al O O Al Al O O O O Al Al O O Al Al O O O O Al Al O O Al Al O O O O Al Al O O Al Al O O O O Al Al O O Al Al O O Ba O Sn O O Ba O Sn O O Ba O Sn O O Ba O Sn O O Ba O Sn O O Ba O Sn O O Ba O Sn O O Ba O Sn O O Ba O Sn O O Ba O Sn O O", "substrate_atoms": 80, "positions_from_the_learned_potential_A": [[-1.45, 1.14, 7.02], [-1.45, 4.31, 7.05], [-2.9, 5.53, 7.28], [-1.45, 2.72, 7.86], [-2.9, 2.7, 8.88], [-2.9, 5.56, 9.1], [-1.45, 5.52, 10.07], [-2.9, 2.8, 10.76], [-1.45, 3.97, 10.85], [-1.45, 1.45, 10.96], [-2.9, 2.64, 12.7], [-0.0, 0.11, 12.83], [-1.45, 1.28, 12.87], [-2.9, 4.16, 13.64], [-1.45, 4.11, 14.62], [-1.45, 1.41, 14.73], [-2.9, 1.36, 15.72], [-1.45, 4.23, 16.48], [-2.9, 5.41, 16.53], [-0.0, 2.88, 16.65], [-1.45, 4.06, 18.41], [-1.45, 1.53, 18.53], [-2.9, 2.71, 18.58], [-1.45, 5.59, 19.34], [-2.9, 5.54, 20.33], [-2.9, 2.83, 20.44], [-1.45, 2.78, 21.42], [-2.9, 0.05, 22.19], [-1.45, 1.23, 22.23], [-1.45, 4.31, 22.36], [-2.9, 5.48, 24.11], [-5.81, 2.95, 24.22], [-1.45, 4.12, 24.27], [-2.9, 1.4, 25.06], [-1.45, 1.37, 26.04], [-1.45, 4.23, 26.12], [-5.8, 4.12, 27.09], [-1.45, 1.4, 27.95], [-5.8, 2.58, 27.88], [-5.8, 0.02, 28.08], [-4.35, 1.14, 7.02], [-4.35, 4.31, 7.05], [-5.81, 5.53, 7.28], [-4.35, 2.72, 7.86], [-5.81, 2.7, 8.88], [-5.8, 5.56, 9.1], [-4.35, 5.52, 10.07], [-5.8, 2.8, 10.76], [-4.35, 3.97, 10.85], [-4.35, 1.45, 10.96], [-5.81, 2.64, 12.7], [-2.9, 0.11, 12.83], [-4.35, 1.28, 12.87], [0.0, 4.16, 13.64], [-4.35, 4.11, 14.62], [-4.35, 1.41, 14.73], [0.0, 1.36, 15.72], [-4.35, 4.23, 16.48], [0.0, 5.41, 16.53], [-2.9, 2.88, 16.65], [-4.35, 4.06, 18.41], [-4.35, 1.53, 18.53], [0.0, 2.71, 18.58], [-4.35, 5.59, 19.34], [0.0, 5.54, 20.33], [0.0, 2.83, 20.44], [-4.35, 2.78, 21.42], [0.0, 0.05, 22.19], [-4.35, 1.23, 22.23], [-4.35, 4.31, 22.36], [-5.81, 5.49, 24.11], [-2.9, 2.94, 24.21], [-4.35, 4.12, 24.27], [-5.8, 1.41, 25.06], [-4.35, 1.37, 26.04], [-4.35, 4.23, 26.12], [-2.9, 4.3, 27.1], [-4.35, 1.4, 27.94], [-2.9, 2.78, 28.07], [-2.9, 0.22, 27.92], [-2.9, 0.0, 48.88], [-5.8, 0.0, 48.98], [-5.8, 0.0, 46.91], [-1.45, 1.4, 46.89], [-1.45, 4.21, 46.89], [-2.9, 0.0, 44.79], [-5.8, 0.0, 44.81], [-5.8, 0.0, 42.72], [-1.45, 1.41, 42.72], [-1.45, 4.21, 42.72], [-2.9, 0.0, 40.63], [-5.8, 0.0, 40.63], [-5.8, 0.0, 38.53], [-1.45, 1.41, 38.53], [-1.45, 4.21, 38.53], [-2.9, 0.0, 36.44], [-5.8, 0.0, 36.44], [-5.8, 0.02, 34.36], [-1.45, 1.41, 34.41], [-1.45, 4.21, 34.28], [-2.9, 5.59, 32.26], [-5.8, 0.17, 32.25], [-5.8, 5.56, 30.21], [-1.45, 1.41, 29.87], [-1.45, 4.21, 30.41], [-5.8, 2.81, 48.88], [-2.9, 2.81, 48.98], [-2.9, 2.81, 46.91], [-4.35, 4.21, 46.89], [-4.35, 1.4, 46.89], [-0.0, 2.81, 44.79], [-2.9, 2.81, 44.81], [-2.9, 2.81, 42.72], [-4.35, 4.21, 42.72], [-4.35, 1.41, 42.72], [-5.8, 2.81, 40.63], [-2.9, 2.81, 40.63], [-2.9, 2.81, 38.53], [-4.35, 4.21, 38.53], [-4.35, 1.41, 38.53], [-5.8, 2.81, 36.44], [-2.9, 2.81, 36.44], [-2.9, 2.79, 34.36], [-4.36, 4.21, 34.28], [-4.35, 1.4, 34.41], [-5.81, 2.83, 32.26], [-2.9, 2.64, 32.25], [-2.9, 2.86, 30.21], [-4.35, 4.21, 30.41], [-4.35, 1.41, 29.86]], "relaxed_positions_A": [[-1.45, 1.14, 7.02], [-1.45, 4.31, 7.05], [-2.9, 5.53, 7.28], [-1.45, 2.72, 7.86], [-2.9, 2.7, 8.88], [-2.9, 5.56, 9.1], [-1.45, 5.52, 10.07], [-2.9, 2.8, 10.76], [-1.45, 3.97, 10.85], [-1.45, 1.45, 10.96], [-2.9, 2.64, 12.7], [0.0, 0.11, 12.83], [-1.45, 1.28, 12.87], [-2.9, 4.16, 13.64], [-1.45, 4.11, 14.62], [-1.45, 1.41, 14.73], [-2.9, 1.36, 15.72], [-1.45, 4.23, 16.48], [-2.9, 5.41, 16.53], [0.0, 2.88, 16.65], [-1.45, 4.06, 18.41], [-1.45, 1.53, 18.53], [-2.9, 2.71, 18.58], [-1.45, 5.59, 19.34], [-2.9, 5.54, 20.33], [-2.9, 2.83, 20.44], [-1.45, 2.78, 21.42], [-2.9, 0.05, 22.19], [-1.45, 1.23, 22.23], [-1.45, 4.31, 22.36], [-2.9, 5.48, 24.12], [-5.81, 2.95, 24.24], [-1.45, 4.12, 24.27], [-2.9, 1.4, 25.07], [-1.45, 1.37, 26.05], [-1.45, 4.23, 26.13], [-5.81, 4.11, 27.1], [-1.45, 1.4, 27.95], [-5.81, 2.58, 27.9], [-5.81, 0.02, 28.09], [-4.35, 1.14, 7.02], [-4.35, 4.31, 7.05], [-5.81, 5.53, 7.28], [-4.35, 2.72, 7.86], [-5.81, 2.7, 8.88], [-5.8, 5.56, 9.1], [-4.35, 5.52, 10.07], [-5.8, 2.8, 10.76], [-4.35, 3.97, 10.85], [-4.35, 1.45, 10.96], [-5.81, 2.64, 12.7], [-2.9, 0.11, 12.83], [-4.35, 1.28, 12.87], [0.0, 4.16, 13.64], [-4.35, 4.11, 14.62], [-4.35, 1.41, 14.73], [0.0, 1.36, 15.72], [-4.35, 4.23, 16.48], [0.0, 5.41, 16.53], [-2.9, 2.88, 16.65], [-4.35, 4.06, 18.41], [-4.35, 1.53, 18.53], [0.0, 2.71, 18.58], [-4.35, 5.59, 19.34], [0.0, 5.54, 20.33], [0.0, 2.83, 20.44], [-4.35, 2.78, 21.42], [0.0, 0.05, 22.19], [-4.35, 1.23, 22.23], [-4.35, 4.31, 22.36], [-5.81, 5.49, 24.12], [-2.9, 2.94, 24.24], [-4.35, 4.12, 24.27], [-5.81, 1.4, 25.07], [-4.35, 1.37, 26.05], [-4.35, 4.23, 26.13], [-2.9, 4.3, 27.11], [-4.35, 1.39, 27.95], [-2.9, 2.78, 28.08], [-2.9, 0.22, 27.93], [-2.9, 0.0, 48.89], [-5.8, -0.0, 48.98], [-5.8, -0.0, 46.91], [-1.45, 1.4, 46.9], [-1.45, 4.21, 46.9], [-2.9, 0.0, 44.79], [-5.8, 0.0, 44.81], [-5.8, 0.0, 42.73], [-1.45, 1.4, 42.73], [-1.45, 4.21, 42.73], [-2.9, 0.0, 40.63], [-5.8, 0.0, 40.63], [-5.8, 0.0, 38.54], [-1.45, 1.4, 38.54], [-1.45, 4.21, 38.54], [-2.9, 0.0, 36.44], [-5.8, 0.0, 36.44], [-5.8, 0.01, 34.36], [-1.45, 1.41, 34.42], [-1.45, 4.21, 34.29], [-2.9, 5.59, 32.26], [-5.8, 0.16, 32.27], [-5.8, 5.56, 30.22], [-1.45, 1.41, 29.88], [-1.45, 4.21, 30.43], [-5.8, 2.81, 48.89], [-2.9, 2.8, 48.98], [-2.9, 2.8, 46.91], [-4.35, 4.21, 46.9], [-4.35, 1.4, 46.9], [0.0, 2.8, 44.79], [-2.9, 2.81, 44.81], [-2.9, 2.81, 42.73], [-4.35, 4.21, 42.73], [-4.35, 1.4, 42.73], [-5.8, 2.81, 40.63], [-2.9, 2.81, 40.63], [-2.9, 2.81, 38.54], [-4.35, 4.21, 38.54], [-4.35, 1.4, 38.54], [-5.8, 2.81, 36.44], [-2.9, 2.81, 36.44], [-2.9, 2.79, 34.36], [-4.36, 4.21, 34.29], [-4.35, 1.4, 34.42], [-5.81, 2.82, 32.26], [-2.9, 2.64, 32.27], [-2.9, 2.86, 30.21], [-4.35, 4.21, 30.43], [-4.36, 1.41, 29.88]], "largest_force_eV_per_A": 0.037}, "run_times": ["structure search with the learned potential PET-MAD and D3 (130 atoms): 280 s on 16 vCPUs (AMD EPYC).", "r²SCAN+rVV10 potentials and edges of a bulk crystal in our DFT code, 2 runs (5 to 10 atoms): 5 to 8 s each on 16 vCPUs (AMD EPYC, Intel Xeon).", "HSE06 band edges of a bulk crystal in our DFT code, 2 runs (5 to 10 atoms): 6 to 27 s each on 16 vCPUs (AMD EPYC, Intel Xeon).", "r²SCAN+rVV10 relaxation of a slab in our DFT code, 5 runs (50 to 130 atoms): 53 to 546 s each on 16 vCPUs (AMD EPYC).", "r²SCAN+rVV10 single point of a slab in our DFT code, 5 runs (50 to 130 atoms): 28 to 121 s each on 16 vCPUs (AMD EPYC)."]}